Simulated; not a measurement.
{"step": "AlCl* + H* → Al* + HCl*", "face": "θ-CuAl₂(101)", "method": "r²SCAN+rVV10 single points in two plane-wave PAW programs, our DFT code and VASP 6.6.1 (at 600 eV, mostly on its GW or hard potentials, with real-space projectors and from a rough start in RPBE), on a saddle and the minima on its two sides, as rev-vdW-DF2 made them from a learned potential's path. They share the slab of 72 atoms, the k-mesh and the smearing. Both values are without spin, so that they can be compared. rev-vdW-DF2 found no moment at the saddle, though r²SCAN may have a lower, magnetic state. The minima needn't be the lowest states of the reactants and products, and a star marks what is adsorbed. This tests the programs, and says nothing of the functional's own error.", "bonded": {"before": "Al to 5 Al and 1 Cu; H to 1 Al and 1 Cu", "top": "Al to 5 Al and 1 Cu", "after": "Al to 5 Al and 1 Cu"}, "top_above_the_minimum_before_it_eV": {"our DFT code": 1.463, "VASP": 1.467, "difference": "0.004 eV, 0.3% of their mean size"}, "top_above_the_minimum_after_it_eV": {"our DFT code": 0.241, "VASP": 0.251, "difference": "0.010 eV, 4.1% of their mean size"}, "run_times": ["r²SCAN+rVV10 single point on a slab in our DFT code, with a search for lower electronic states, 3 runs (75 atoms): 95 to 214 s each on 16 vCPUs (AMD EPYC, Intel Xeon)."]}